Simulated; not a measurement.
{"formula": "Sr(H2PO4)2", "space_group": "P1", "property": "orbital make-up of the electronic states", "method": {"name": "r²SCAN+rVV10, with Löwdin's projections of the states", "program": "our DFT code", "known_error": "In our tests on 61 crystals, our DFT code and VASP agreed within 0.05 eV on a centre and 1 point on a share nine times in ten, but another choice of orbitals often changes a share by 10 to 60% of itself, and typically moves a centre by 0.1 eV, or by 0.3 for an early metal's d and 0.7 for a metal's p."}, "notes": ["Our DFT code projects the states on free atoms' orbitals, made orthogonal by Löwdin's method, and our own script averages over energy, so counts and shares are approximate.", "A shell's centre is the mean energy of the middle 80% of its filled states, over all its element's atoms, and its marks are the means around their 10% and 90% points. Its count includes its share of the bonds, so a formally empty shell has one too.", "What a shell has below the lowest energy that is counted, as in the 2s bands of N, O and F, is left out, so its count can be short.", "Energies are from the valence-band top, and states are counted down to −12 eV. A shell may have gaps between its marks, so its centre is a mean and needn't be a level. Weight in a distant band can pull a mark far out, and the centre too.", "The shares of the highest filled and the lowest empty state are means over any states that are degenerate with them. Those within 0.3 eV can differ, since a flatter band nearby can outweigh that state.", "The empty d shell of Sr is projected on for the shares, and not for the counts.", "The d shell of Sr is wide enough to take in part of the neighbours' states, so its weight in the filled states can be too high.", "The remaining notes are on the crystal's structure and ground state.", "The gap in r²SCAN+rVV10 is typically 20 to 30% too narrow, by our tests."], "caution": "Some of these results are doubtful; see the notes after them.", "structure": {"cell": {"a": 5.755, "b": 7.629, "c": 8.209, "alpha": 108.67, "beta": 109.47, "gamma": 94.44}, "sites": [["Sr", "1a", 0, 0, 0], ["Sr", "1a", 0.3603, 0.6051, 0.8311], ["H", "1a", 0.04, 0.1701, 0.6454], ["H", "1a", 0.2023, 0.8244, 0.4341], ["H", "1a", 0.3289, 0.435, 0.1909], ["H", "1a", 0.4263, 0.2847, 0.4232], ["H", "1a", 0.6069, 0.9786, 0.486], ["H", "1a", 0.6953, 0.3234, 0.925], ["H", "1a", 0.7711, 0.6207, 0.347], ["H", "1a", 0.9369, 0.3185, 0.4085], ["P", "1a", 0.017, 0.5701, 0.1187], ["P", "1a", 0.3569, 0.0396, 0.725], ["P", "1a", 0.6744, 0.0472, 0.2666], ["P", "1a", 0.69, 0.5555, 0.5648], ["O", "1a", 0.0242, 0.6556, 0.3149], ["O", "1a", 0.1346, 0.7049, 0.0552], ["O", "1a", 0.1533, 0.393, 0.1008], ["O", "1a", 0.2159, 0.2137, 0.7345], ["O", "1a", 0.2291, 0.9011, 0.7792], ["O", "1a", 0.3383, 0.9499, 0.52], ["O", "1a", 0.4384, 0.1268, 0.2399], ["O", "1a", 0.4531, 0.4058, 0.5291], ["O", "1a", 0.6172, 0.5886, 0.374], ["O", "1a", 0.6303, 0.1306, 0.8471], ["O", "1a", 0.6708, 0.878, 0.109], ["O", "1a", 0.6924, 0.7249, 0.7219], ["O", "1a", 0.7393, 0.4735, 0.9827], ["O", "1a", 0.7554, 0.0145, 0.4585], ["O", "1a", 0.909, 0.1981, 0.3014], ["O", "1a", 0.9248, 0.4738, 0.5943]], "relaxed_in": "r²SCAN+rVV10", "starting_structure": "a guess, made by putting other elements into another crystal's structure, and relaxing or resizing it with learned potentials"}, "values": {"filled_shells": {"H 1s": {"electrons_per_atom": 0.4, "centre_eV": -7.34, "lower_mark_eV": -8.9, "upper_mark_eV": -3.8}, "P 3p": {"electrons_per_atom": 1.1, "centre_eV": -4.97, "lower_mark_eV": -7.8, "upper_mark_eV": -2.2}, "O 2p": {"electrons_per_atom": 5.0, "centre_eV": -2.72, "lower_mark_eV": -7.1, "upper_mark_eV": -0.4}}, "shares_within_0.3_eV_of_the_valence_band_top_percent": {"O 2p": 97, "Sr 4d": 1, "the rest": 1}, "shares_within_0.3_eV_of_the_conduction_band_bottom_percent": {"H 1s": 18, "O 2p": 3, "Sr 4d": 3, "P 3p": 1, "the rest": 76}, "shares_of_the_highest_filled_state_percent": {"O 2p": 97, "Sr 4d": 1, "the rest": 1}, "shares_of_the_lowest_empty_state_percent": {"H 1s": 17, "Sr 4d": 2, "O 2p": 2, "the rest": 78}}, "ground_state": {"method": "r²SCAN+rVV10", "program": "our DFT code", "energy_above_hull_meV_per_atom": 0, "magnetic_order": "none"}, "notes_on_the_results": {"notes": ["The rest of the states lies in shells that aren't named, such as most elements' outer s, or in no orbital, as between the atoms. At the conduction-band bottom it is so large that the named shells are a poor description. Most metals' empty p shells aren't projected on, so their neighbours' counts and shares take in part of that weight."]}, "run_times": {"this_property": ["Our DFT code, r²SCAN+rVV10 single point with density of states, 2 runs (30 atoms, 80 k-points, 704-point k-mesh for the density of states): 98 s to 2.2 min each on 16 vCPUs (AMD EPYC).", "Of these, the runs added for the analysis of the shells (methods run: r²SCAN+rVV10) used 35 vCPU-minutes.", "Of these, the runs added for the analysis of the band edges (methods run: r²SCAN+rVV10) used 26 vCPU-minutes.", "A calculation may also rest on runs that weren't added for it."]}}